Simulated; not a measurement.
{"series": "Substitutional Sc at the basal ⟨a⟩ edge dislocation in hcp elements", "what_changes": "the host", "about": "These values are gathered from the members' own records, and the series may have further members that aren't given here. A pair of members is compared in the methods that have both. The methods disagree on it if two put it in opposite orders, each by more than any stated margin, and it's otherwise too close to tell if one is within that margin. Signs are counted likewise. A percentage is null where the mean size is within the margin. Agreement between methods doesn't show that they're right.", "quantities": [{"quantity": "the binding energy at the best place found, in eV (positive for attraction)", "methods_and_checks": ["Plane-wave PAW DFT, on periodic arrays of dislocations 1 to 4 nm apart. PBEsol relaxed the structures, or RPBE those of Fe, Co and Ni, and the other methods are single points. This kind of calculation narrowly missed its check against measurements. r²SCAN gave 9 of 13 bindings within a factor of 1.5 (median error 18%), while H in Al, N in Fe, O in Ta and Ag in Al were 36 to 70% too weak. Differences between like cases had 13 of 16 signs right, but a median error of 53%, where 50% was allowed. That covers only the hosts Al, Fe, Ni, Cu, Ag, Ta and W."], "members": [{"member": "Co", "note": "Its record lists doubts.", "RPBE": 0.8}, {"member": "Ru"}]}]}